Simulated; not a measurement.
{"series": "Paramagnetic Mn as an interstitial, at the charge +1, with S = 2", "what_changes": "the host or the site, and with them perhaps the atom that holds the spin", "about": "These values are gathered from the members' own records, and the series may have further members that aren't given here. A pair of members is compared in the methods that have both. The methods disagree on it if two put it in opposite orders, each by more than any stated margin, and it's otherwise too close to tell if one is within that margin. Signs are counted likewise. A percentage is null where the mean size is within the margin. Agreement between methods doesn't show that they're right.", "quantities": [{"quantity": "the isotropic hyperfine coupling of ⁵⁵Mn, in MHz", "methods_and_checks": ["These are calculated by DFT in VASP, in HSE06, a dielectric-dependent PBE0, r²SCAN and PBEsol, all at HSE06's static structure, with no spin–orbit coupling. Even in the hybrids, a small isotropic part can be off by tens of per cent or more for that reason, as each record's tests on radicals show. Each cell has one k-point. For the same spin density a coupling goes as 1/S. Against measured couplings, HSE06's median error in size was 7% for nuclei other than transition-metal guests' own, which passed our check, and 39% for those, which missed it: d³ and d⁵ ions were too small, and the d⁷ and d⁸ ions of Co, Ni and Cu too large."], "members": [{"member": "Mn_i(+1) in SiGe, ordered as zinc blende (the real alloy is random)", "HSE06": -107.0, "DD-PBE0": -88.5, "PBEsol": -80.5}, {"member": "Mn_i(+1) in germanium", "HSE06": -109.0, "DD-PBE0": -87.3, "PBEsol": -83.2}, {"member": "Mn_i(+1) in silicon", "HSE06": -107.0, "DD-PBE0": -89.5, "PBEsol": -79.2}]}, {"quantity": "the net spin in the space that is nearer to the guest than to any other atom, in electrons", "methods_and_checks": ["These are calculated by DFT in VASP, in HSE06, a dielectric-dependent PBE0, r²SCAN and PBEsol, all at HSE06's static structure, with no spin–orbit coupling. Even in the hybrids, a small isotropic part can be off by tens of per cent or more for that reason, as each record's tests on radicals show. Each cell has one k-point. For the same spin density a coupling goes as 1/S. Against measured couplings, HSE06's median error in size was 7% for nuclei other than transition-metal guests' own, which passed our check, and 39% for those, which missed it: d³ and d⁵ ions were too small, and the d⁷ and d⁸ ions of Co, Ni and Cu too large."], "members": [{"member": "Mn_i(+1) in SiGe, ordered as zinc blende (the real alloy is random)", "HSE06": 3.808, "DD-PBE0": 3.515, "r²SCAN": 3.619, "PBEsol": 3.201}, {"member": "Mn_i(+1) in germanium", "HSE06": 3.957, "DD-PBE0": 3.68, "r²SCAN": 3.829, "PBEsol": 3.54}, {"member": "Mn_i(+1) in silicon", "HSE06": 3.756, "DD-PBE0": 3.43, "r²SCAN": 3.508, "PBEsol": 3.019}], "agreement": {"margin": 0.02, "all methods": {"on_each_member's_sign": {"agree": 3, "disagree": 0}, "on_each_pair's_order": {"agree": 3, "disagree": 0}}, "DD-PBE0 against HSE06": {"on_each_member's_sign": {"agree": 3, "disagree": 0}, "on_each_pair's_order": {"agree": 3, "disagree": 0}, "mean_difference": -0.299, "mean_absolute_difference_as_percent_of_the_mean_size": 7.8, "mean_absolute_difference_in_changes_between_members_as_percent_of_their_mean_size": 24.4}, "r²SCAN against HSE06": {"on_each_member's_sign": {"agree": 3, "disagree": 0}, "on_each_pair's_order": {"agree": 3, "disagree": 0}, "mean_difference": -0.188, "mean_absolute_difference_as_percent_of_the_mean_size": 4.9, "mean_absolute_difference_in_changes_between_members_as_percent_of_their_mean_size": 59.7}, "PBEsol against HSE06": {"on_each_member's_sign": {"agree": 3, "disagree": 0}, "on_each_pair's_order": {"agree": 3, "disagree": 0}, "mean_difference": -0.587, "mean_absolute_difference_as_percent_of_the_mean_size": 15.3, "mean_absolute_difference_in_changes_between_members_as_percent_of_their_mean_size": 159.2}}}]}